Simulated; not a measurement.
{"material": "Fm-3m BaSe(100) on P4₂/mnm ZnSb₂O₆(100)", "family": "junctions of semiconductors and insulators", "design": {"substrate": "ZnSb2O6", "film": "BaSe", "fit": 1}, "method": "One abrupt interface between two stoichiometric slabs in vacuum, at 0 K, with the film strained to the substrate. Indices are on the axes of each space group's standard setting. Each crystal was relaxed beforehand in r²SCAN+rVV10 in VASP. The learned potential PET-MAD ranked its faces and endings, and with D3 chose the arrangement, and but for magnetic metals and some other magnets set the film's thinning and inner displacements and each slab's far face, which DFT holds as they are. r²SCAN+rVV10 in our DFT code (PAW, 480 eV, dipole correction) relaxed up to 6 Å on each side of the interface, and the same atoms of each slab alone, for up to three pairs of endings. The values are those of the pair with the highest work of separation less the cost of its two cuts, which is the potential's less what the bare slabs gain in DFT. Band edges are those of the unstrained bulk crystals in HSE06, plus any spin–orbit shift from r²SCAN in VASP, lined up by the atoms' potentials in each slab's middle, and followed to the interface along any field there.", "check_against_measurements": {"summary": "The valence offsets were compared with published measurements on 103 pairs, whatever face was measured, and the conduction offsets on 40, many of them derived from measured gaps. They were 0.91 and 0.93 eV off (root mean square). Half of the valence offsets were within 0.38 eV, but 19 missed by over 1 eV, and the worst by 3.9 eV. Sorted afterwards, those with a face that is said to be made neutral by a partly filled plane, or with a warning of a field, did no better than predicting no change, and those with a gap of over 6 eV were about 1.2 eV off. The work and the dipole are unchecked. About a fifth of the library was added after this comparison: most of its magnets, ordered alloys and semimetals, every crystal of over 24 atoms, and those with Pr, Nd or a noble gas.", "properties": {"valence offset": {"bar": "missed, with a mean error in a change of 0.92 eV, against a bar of 0.35 and 1.76 for predicting no change", "least_change_taken_as_resolved": "0.95 eV"}, "conduction offset": {"bar": "missed, with a mean error in a change of 0.70 eV, against a bar of 0.35 and 1.42 for predicting no change", "least_change_taken_as_resolved": "0.95 eV"}}}, "known_limit": "Our DFT code often warns that a k-mesh, which is shifted off Γ, lacks the crystal's symmetry. For 107 bulk crystals with that warning, the HSE06 gaps were within 0.1 eV of VASP's. Its effect on the slabs is untested.", "warnings": ["Nothing tests how far the two crystals would react in time, or whether this interface could be grown. Other faces, endings or oxygen contents can give very different values."], "substrate": {"formula": "ZnSb2O6", "space_group": "P4_2/mnm", "lattice_lengths_A": [4.668, 4.668, 9.299], "face": "(100)", "cells_in_the_ending": 1, "outer_planes_before_relaxing": "O₃, ZnSb₂ at 0.9 Å, O₃ at 1.8 Å, O₃ at 2.3 Å", "on_the_relaxed_bare_face": "each element's outermost atom lies at a depth of 0.0 Å for O, 0.8 Å for Zn and 1.1 Å for Sb", "hse06_gap_eV": 2.81, "r2scan_rvv10_gap_without_spin_orbit_coupling_eV": 1.65, "spin_orbit_coupling_included": true, "bare_ionisation_energy_eV": 9.42, "bare_electron_affinity_eV": 6.61}, "film": {"formula": "BaSe", "space_group": "Fm-3m", "lattice_lengths_A": [6.609, 6.609, 6.609], "face": "(100)", "cells_in_the_ending": 1, "outer_planes_before_relaxing": "BaSe, BaSe at 3.3 Å", "on_the_relaxed_bare_face": "each element's outermost atom lies at a depth of 0.0 Å for Se and 0.0 Å for Ba", "note": "The lattice lengths are the unstrained crystal's, and the bare levels the strained film's.", "hse06_gap_eV": 2.67, "r2scan_rvv10_gap_without_spin_orbit_coupling_eV": 2.31, "spin_orbit_coupling_included": true, "bare_ionisation_energy_eV": 4.74, "bare_electron_affinity_eV": 2.07}, "fit": "2 cells of BaSe(100) on 1 of ZnSb₂O₆(100), with [011] along [010], in 43.4 Å² and 96 atoms; the film is strained by −0.1% and −0.5% in the plane and +0.4% along its normal", "values": {"valence_offset_eV": 2.13, "conduction_offset_eV": 1.99, "work_of_separation_J_per_m2": 0.93, "shortest_distance_across_A": 2.49, "interface_dipole_eV": -2.55, "alignment": "staggered (type II), with the lower conduction edge in ZnSb₂O₆ and the higher valence edge in BaSe"}, "standard_errors": {}, "definitions": {"valence_offset_eV": "The film's valence edge less the substrate's.", "conduction_offset_eV": "The film's conduction edge less the substrate's.", "work_of_separation_J_per_m2": "The energy to part the interface into two relaxed slabs, with the film still strained.", "shortest_distance_across_A": "The shortest distance between an atom of the substrate and one of the film.", "interface_dipole_eV": "How far joining raises the film's levels against the substrate's, from where a common vacuum level puts them."}, "search": ["the learned potential PET-MAD, with D3's dispersion, relaxed 32 placings, and has a work of separation of 0.98 J/m² for this one", "ZnSb₂O₆ ends, before relaxing and in one cell of its face, in O₃, ZnSb₂ at 0.9 Å, O₃ at 1.8 Å, O₃ at 2.3 Å", "BaSe ends, before relaxing and in one cell of its face, in BaSe, BaSe at 3.3 Å"], "other_endings": [], "bonding": "shortest distance across 2.49 Å (Ba–O, the film's atom first); contacts within 1.17 times their covalent radii and 0.7 Å of both atoms' shortest: Ba–O 6.9 per nm² at 2.49–2.78 Å, Se–Sb 2.3 per nm² at 2.71 Å", "structure": {"cell_A": [[4.668, 0.0, 0.0], [0.0, 9.299, 0.0], [0.0, 0.0, 50.4]], "symbols": "O O O Zn Sb Sb O O O O O O Zn Sb Sb O O O O O O Zn Sb Sb O O O O O O Zn Sb Sb O O O O O O Zn Sb Sb O O O O O O Zn Sb Sb O O O O O O Zn Sb Sb O O O O O O Zn Sb Sb O O O Ba Se Ba Se Ba Se Ba Se Ba Se Ba Se Ba Se Ba Se Ba Se Ba Se Ba Se Ba Se", "substrate_atoms": 72, "positions_from_the_learned_potential_A": [[2.95, 6.35, 6.51], [2.94, 2.95, 6.51], [3.11, 0.0, 6.68], [2.57, 4.65, 7.35], [2.39, 1.57, 7.66], [2.39, 7.73, 7.66], [1.29, 9.3, 8.38], [1.24, 3.0, 8.46], [1.24, 6.3, 8.45], [3.66, 7.72, 9.13], [3.67, 1.58, 9.13], [3.71, 4.65, 9.08], [0.03, 0.0, 10.02], [4.65, 6.2, 9.96], [4.65, 3.1, 9.96], [0.89, 4.65, 10.83], [0.94, 1.61, 10.88], [0.95, 7.69, 10.88], [3.27, 6.25, 11.4], [3.27, 3.05, 11.4], [3.23, 0.0, 11.44], [2.33, 4.65, 12.31], [2.33, 1.56, 12.31], [2.33, 7.74, 12.31], [1.45, 0.0, 13.2], [1.4, 3.04, 13.24], [1.4, 6.26, 13.24], [3.74, 7.69, 13.72], [3.74, 1.61, 13.72], [3.78, 4.65, 13.76], [0.0, 0.0, 14.65], [0.0, 6.21, 14.65], [0.0, 3.09, 14.65], [0.88, 4.65, 15.53], [0.93, 1.61, 15.58], [0.93, 7.69, 15.58], [3.26, 6.26, 16.05], [3.26, 3.04, 16.05], [3.22, 0.0, 16.1], [2.33, 4.65, 16.98], [2.33, 1.56, 16.98], [2.33, 7.74, 16.98], [1.45, 0.0, 17.87], [1.4, 3.04, 17.91], [1.4, 6.26, 17.91], [3.74, 7.69, 18.38], [3.74, 1.61, 18.38], [3.78, 4.65, 18.43], [0.0, 0.0, 19.31], [0.0, 6.21, 19.31], [0.0, 3.09, 19.31], [0.89, 4.65, 20.2], [0.95, 1.58, 20.2], [0.94, 7.68, 20.26], [3.28, 6.26, 20.8], [3.33, 3.04, 20.78], [3.26, 9.24, 20.83], [2.33, 4.69, 21.64], [2.35, 1.52, 21.58], [2.28, 7.7, 21.73], [1.38, 0.04, 22.49], [1.37, 3.05, 22.41], [1.26, 6.24, 22.62], [3.54, 7.69, 23.28], [3.58, 1.62, 23.16], [3.61, 4.65, 23.31], [0.06, 0.07, 23.99], [4.64, 6.25, 24.21], [0.08, 3.11, 23.81], [0.97, 4.58, 24.81], [0.7, 1.79, 25.02], [0.84, 7.82, 24.92], [3.63, 5.94, 43.86], [1.29, 8.27, 43.89], [1.29, 8.27, 40.63], [3.63, 5.94, 40.62], [3.62, 5.94, 37.31], [1.29, 8.26, 37.31], [1.29, 8.26, 33.99], [3.62, 5.94, 33.99], [3.63, 5.93, 30.61], [1.29, 8.21, 30.74], [1.29, 8.42, 27.29], [3.57, 5.96, 26.76], [3.63, 1.29, 43.86], [1.29, 3.62, 43.89], [1.29, 3.62, 40.63], [3.63, 1.29, 40.62], [3.62, 1.29, 37.31], [1.29, 3.61, 37.31], [1.29, 3.61, 33.99], [3.62, 1.29, 33.99], [3.63, 1.3, 30.72], [1.3, 3.67, 30.7], [1.29, 3.44, 27.17], [3.56, 1.28, 27.67]], "relaxed_positions_A": [[2.95, 6.35, 6.51], [2.94, 2.95, 6.51], [3.11, 0.0, 6.68], [2.57, 4.65, 7.35], [2.39, 1.57, 7.66], [2.39, 7.73, 7.66], [1.29, 9.3, 8.38], [1.24, 3.0, 8.46], [1.24, 6.3, 8.45], [3.66, 7.72, 9.13], [3.67, 1.58, 9.13], [3.71, 4.65, 9.08], [0.03, 0.0, 10.02], [4.65, 6.2, 9.96], [4.65, 3.1, 9.96], [0.89, 4.65, 10.83], [0.94, 1.61, 10.88], [0.95, 7.69, 10.88], [3.27, 6.25, 11.4], [3.27, 3.05, 11.4], [3.23, 0.0, 11.44], [2.33, 4.65, 12.31], [2.33, 1.56, 12.31], [2.33, 7.74, 12.31], [1.45, 0.0, 13.2], [1.4, 3.04, 13.24], [1.4, 6.26, 13.24], [3.74, 7.69, 13.72], [3.74, 1.61, 13.72], [3.78, 4.65, 13.76], [0.0, 0.0, 14.65], [0.0, 6.21, 14.65], [0.0, 3.09, 14.65], [0.88, 4.65, 15.53], [0.93, 1.61, 15.58], [0.93, 7.69, 15.58], [3.26, 6.26, 16.05], [3.26, 3.04, 16.05], [3.22, 0.0, 16.1], [2.33, 4.65, 16.98], [2.33, 1.56, 16.98], [2.33, 7.74, 16.98], [1.45, 0.0, 17.87], [1.4, 3.04, 17.91], [1.4, 6.26, 17.91], [3.74, 7.69, 18.38], [3.74, 1.61, 18.38], [3.78, 4.65, 18.43], [0.0, 0.0, 19.31], [0.0, 6.21, 19.31], [0.0, 3.09, 19.31], [0.9, 4.65, 20.18], [0.96, 1.59, 20.18], [0.95, 7.68, 20.24], [3.27, 6.26, 20.77], [3.32, 3.03, 20.75], [3.25, 9.24, 20.81], [2.33, 4.69, 21.66], [2.35, 1.52, 21.58], [2.28, 7.7, 21.73], [1.37, 0.04, 22.47], [1.36, 3.04, 22.38], [1.25, 6.25, 22.6], [3.56, 7.68, 23.24], [3.59, 1.63, 23.13], [3.63, 4.65, 23.26], [0.08, 0.09, 24.01], [4.65, 6.26, 24.19], [0.08, 3.12, 23.79], [0.99, 4.58, 24.76], [0.71, 1.8, 24.99], [0.86, 7.83, 24.89], [3.61, 5.95, 43.82], [1.28, 8.27, 43.84], [1.28, 8.27, 40.59], [3.61, 5.95, 40.58], [3.61, 5.94, 37.26], [1.28, 8.27, 37.26], [1.28, 8.27, 33.95], [3.61, 5.94, 33.95], [3.62, 5.94, 30.64], [1.28, 8.21, 30.65], [1.28, 8.41, 27.28], [3.55, 5.96, 26.65], [3.61, 1.3, 43.82], [1.28, 3.62, 43.84], [1.28, 3.62, 40.59], [3.61, 1.3, 40.58], [3.61, 1.29, 37.26], [1.28, 3.62, 37.26], [1.28, 3.62, 33.95], [3.61, 1.29, 33.95], [3.61, 1.3, 30.68], [1.28, 3.68, 30.61], [1.27, 3.44, 27.16], [3.56, 1.28, 27.59]], "largest_force_eV_per_A": 0.054}, "run_times": ["structure search with the learned potential PET-MAD and D3 (96 atoms): 199 s on 16 vCPUs (AMD EPYC).", "r²SCAN+rVV10 potentials and edges of a bulk crystal in our DFT code, 2 runs (2 to 18 atoms): 7 s each on 16 vCPUs (AMD EPYC, Intel Xeon).", "HSE06 band edges of a bulk crystal in our DFT code, 2 runs (2 to 18 atoms): 6 to 8 s each on 16 vCPUs (AMD EPYC).", "r²SCAN+rVV10 relaxation of a slab in our DFT code, 3 runs (24 to 96 atoms): 19 to 476 s each on 16 vCPUs (AMD EPYC, Intel Xeon).", "r²SCAN+rVV10 single point of a slab in our DFT code, 3 runs (24 to 96 atoms): 27 to 129 s each on 16 vCPUs (AMD EPYC, Intel Xeon)."]}